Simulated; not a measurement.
{"formula": "Ca3In2Sn4", "space_group": "C2/m", "property": "orbital make-up of the electronic states", "method": {"name": "r²SCAN, with Löwdin's projections of the states", "program": "our DFT code", "known_error": "In our tests on 61 crystals, our DFT code and VASP agreed within 0.05 eV on a centre and 1 point on a share nine times in ten, but another choice of orbitals often changes a share by 10 to 60% of itself, and typically moves a centre by 0.1 eV, or by 0.3 for an early metal's d and 0.7 for a metal's p."}, "notes": ["Our DFT code projects the states on free atoms' orbitals, made orthogonal by Löwdin's method, and our own script averages over energy, so counts and shares are approximate.", "A shell's centre is the mean energy of the middle 80% of its filled states, over all its element's atoms, and its marks are the means around their 10% and 90% points. Its count includes its share of the bonds, so a formally empty shell has one too.", "Energies are from the Fermi level, and states are counted down to −17 eV. A shell may have gaps between its marks, so its centre is a mean and needn't be a level. Weight in a distant band can pull a mark far out, and the centre too.", "Densities of states are of both spins, and are converged to about 5%, except beside narrow peaks and in dips. Those at the Fermi level are averaged over about 0.1 eV, so beside a steep edge they take in its tail.", "The rest of the states lies in shells that aren't named, such as most elements' outer s, or in no orbital, as between the atoms. Most metals' empty p shells aren't projected on, so their neighbours' counts and shares take in part of that weight.", "The empty d shell of Ca is projected on for the shares, and not for the counts.", "The d shell of Ca is wide enough to take in part of the neighbours' states, so its weight at the Fermi level can be too high.", "These states are calculated without spin–orbit coupling, which would split In 5p and Sn 5p."], "values": {"filled_shells": {"In 5s": {"electrons_per_atom": 1.2, "centre_eV": -5.95, "lower_mark_eV": -9.3, "upper_mark_eV": -2.0}, "In 5p": {"electrons_per_atom": 2.2, "centre_eV": -3.64, "lower_mark_eV": -8.3, "upper_mark_eV": -1.0}, "Sn 5s": {"electrons_per_atom": 1.5, "centre_eV": -7.43, "lower_mark_eV": -9.5, "upper_mark_eV": -3.1}, "Sn 5p": {"electrons_per_atom": 3.3, "centre_eV": -2.52, "lower_mark_eV": -5.9, "upper_mark_eV": -0.7}}, "states_at_the_fermi_level_per_eV_per_atom": 0.18, "mean_states_per_eV_per_atom_in_ranges_from_the_fermi_level": {"−1.5 to 0 eV": 0.41, "−0.3 to 0 eV": 0.22, "0 to 0.3 eV": 0.21, "0 to 1.5 eV": 0.48}, "shares_at_the_fermi_level_percent": {"Sn 5p": 42, "Ca 3d": 20, "In 5p": 11, "In 5s": 10, "Sn 5s": 6, "the rest": 11}, "states_at_the_fermi_level_per_eV_per_atom_of_its_element": {"Ca 3d": 0.11, "In 5s": 0.079, "In 5p": 0.089, "Sn 5s": 0.026, "Sn 5p": 0.17}}, "structure": {"cell": {"a": 13.016, "b": 4.501, "c": 9.708, "beta": 112.66}, "sites": [["Ca", "2a", 0, 0, 0], ["Ca", "4i", 0.3807, 0, 0.3125], ["In", "4i", 0.2987, 0, 0.6555], ["Sn", "4i", 0.0776, 0, 0.3859], ["Sn", "4i", 0.3046, 0, 0.9602]], "relaxed_in": "r²SCAN", "starting_structure": "a guess, made by putting other elements into a structure that a learned potential had relaxed, and scaling its cell"}, "ground_state": {"method": "r²SCAN", "program": "our DFT code", "energy_above_hull_meV_per_atom": 70, "magnetic_order": "none"}, "notes_on_the_results": {"notes": ["Within 1.5 eV of the Fermi level the density of states, per eV and atom and averaged over about 0.1 eV, is highest (0.72) at +0.95 eV. Within 1.5 eV of the Fermi level it is lowest (0.17) at +0.05 eV."]}, "run_times": {"this_property": ["Our DFT code, r²SCAN single point with density of states, 2 runs (9 atoms, 9×9×9 k-mesh, 16×16×16 k-mesh for the density of states): 1.8 to 1.9 min each on 16 vCPUs (AMD EPYC).", "Of these, the runs added for the analysis of the shells (methods run: r²SCAN) used 29 vCPU-minutes.", "Of these, the runs added for the analysis of the Fermi level (methods run: r²SCAN) used 31 vCPU-minutes.", "A calculation may also rest on runs that weren't added for it."]}}